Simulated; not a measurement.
{"series": "The slip by 1/3[-1 2 -1 0] on (1 0 -1 0) in wurtzite CdS, by normal strain", "what_changes": "the normal strain", "about": "These values are gathered from the members' own records, and the series may have further members that aren't given here. A pair of members is compared in the methods that have both. The methods disagree on it if two put it in opposite orders, each by more than any stated margin, and it's otherwise too close to tell if one is within that margin. Signs are counted likewise. A percentage is null where the mean size is within the margin. Agreement between methods doesn't show that they're right.", "quantities": [{"quantity": "the highest energy on the straight path, in mJ/m²", "methods_and_checks": [{"for": ["−3% of normal strain", "+3% of normal strain"], "about": "r²SCAN relaxed a member in the DFT code, with plane waves and PAW, and any other functional is a single point on that structure, scaled to its own volume but for HSE06 and TASK. The strain lies along the normal, with the plane's lattice held. Every functional's energy is at r²SCAN's constant normal stress, and counts the work done against that, which is most of the strain's effect, so their agreement on it says little. The energy of slip hasn't been checked against measurements. The effect of strain or of carriers hasn't been checked against measurements."}, {"for": ["none"], "about": "r²SCAN relaxed a member in the DFT code, with plane waves and PAW, and any other functional is a single point on that structure, scaled to its own volume but for HSE06 and TASK. The energy of slip hasn't been checked against measurements."}], "members": [{"member": "−3% of normal strain", "r2SCAN": 578.0, "HSE06": 621.0, "PBEsol": 562.0, "LDA": 581.0}, {"member": "none", "r2SCAN": 566.0, "HSE06": 612.0, "PBEsol": 561.0, "LDA": 585.0}, {"member": "+3% of normal strain", "r2SCAN": 560.0, "HSE06": 603.0, "PBEsol": 566.0, "LDA": 597.0}], "agreement": {"margin": 5.0, "all methods": {"on_each_member's_sign": {"agree": 3, "disagree": 0}, "on_each_pair's_order": {"agree": 0, "disagree": 2, "too_close_to_tell": 1}}, "HSE06 against r2SCAN": {"on_each_member's_sign": {"agree": 3, "disagree": 0}, "on_each_pair's_order": {"agree": 3, "disagree": 0}, "mean_difference": 44.0, "mean_absolute_difference_as_percent_of_the_mean_size": 7.7, "mean_absolute_difference_in_changes_between_members_as_percent_of_their_mean_size": 16.7}, "PBEsol against r2SCAN": {"on_each_member's_sign": {"agree": 3, "disagree": 0}, "on_each_pair's_order": {"agree": 0, "disagree": 0, "too_close_to_tell": 3}, "mean_difference": -5.0, "mean_absolute_difference_as_percent_of_the_mean_size": 1.6, "mean_absolute_difference_in_changes_between_members_as_percent_of_their_mean_size": 122.2}, "LDA against r2SCAN": {"on_each_member's_sign": {"agree": 3, "disagree": 0}, "on_each_pair's_order": {"agree": 0, "disagree": 2, "too_close_to_tell": 1}, "mean_difference": 19.7, "mean_absolute_difference_as_percent_of_the_mean_size": 3.5, "mean_absolute_difference_in_changes_between_members_as_percent_of_their_mean_size": 188.9}}}]}